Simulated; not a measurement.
{"formula": "Rb3CuO3", "space_group": "P-1", "property": "orbital make-up of the electronic states", "method": {"name": "r²SCAN, with Löwdin's projections of the states", "program": "our DFT code", "known_error": "In our tests on 61 crystals, our DFT code and VASP agreed within 0.05 eV on a centre and 1 point on a share nine times in ten, but another choice of orbitals often changes a share by 10 to 60% of itself, and typically moves a centre by 0.1 eV, or by 0.3 for an early metal's d and 0.7 for a metal's p."}, "notes": ["Our DFT code projects the states on free atoms' orbitals, made orthogonal by Löwdin's method, and our own script averages over energy, so counts and shares are approximate.", "A shell's centre is the mean energy of the middle 80% of its filled states, over all its element's atoms, and its marks are the means around their 10% and 90% points. Its count includes its share of the bonds, so a formally empty shell has one too.", "What a shell has below the lowest energy that is counted, as in the 2s bands of N, O and F, is left out, so its count can be short.", "Energies are from the valence-band top, and states are counted down to −12 eV, or −17 for Rb 4p. A shell may have gaps between its marks, so its centre is a mean and needn't be a level. Weight in a distant band can pull a mark far out, and the centre too.", "The shares of the highest filled and the lowest empty state are means over any states that are degenerate with them. Those within 0.3 eV can differ, since a flatter band nearby can outweigh that state.", "The rest of the states lies in shells that aren't named, such as most elements' outer s, or in no orbital, as between the atoms. Most metals' empty p shells aren't projected on, so their neighbours' counts and shares take in part of that weight.", "These states are calculated without spin–orbit coupling, which would split Rb 4p.", "The remaining notes are on the crystal's structure and ground state.", "In our tests on oxides and fluorides of Cu or Ag that is beyond divalent, the gap in r²SCAN was typically 45 to 65% narrower than HSE06's, which may itself be too wide."], "structure": {"cell": {"a": 6.278, "b": 7.048, "c": 6.899, "alpha": 78.09, "beta": 65.05, "gamma": 86.08}, "sites": [["Rb", "2i", 0.19, 0.0598, 0.099], ["Rb", "2i", 0.2073, 0.652, 0.4683], ["Rb", "2i", 0.259, 0.5871, 0.9532], ["Cu", "2i", 0.3414, 0.1576, 0.5113], ["O", "2i", 0.1363, 0.2755, 0.7323], ["O", "2i", 0.2795, 0.3235, 0.3], ["O", "2i", 0.4351, 0.9713, 0.6954]], "relaxed_in": "r²SCAN", "starting_structure": "a guess, made by putting other elements into another crystal's structure, and relaxing or resizing it with learned potentials"}, "values": {"filled_shells": {"Rb 4p": {"electrons_per_atom": 5.9, "centre_eV": -10.68, "lower_mark_eV": -11.4, "upper_mark_eV": -10.1}, "Cu 3d": {"electrons_per_atom": 9.0, "centre_eV": -2.96, "lower_mark_eV": -4.7, "upper_mark_eV": -0.8}, "O 2p": {"electrons_per_atom": 5.2, "centre_eV": -1.6, "lower_mark_eV": -4.3, "upper_mark_eV": -0.2}}, "shares_within_0.3_eV_of_the_valence_band_top_percent": {"O 2p": 81, "Cu 3d": 14, "the rest": 5}, "shares_within_0.3_eV_of_the_conduction_band_bottom_percent": {"O 2p": 57, "Cu 3d": 35, "the rest": 7}, "shares_of_the_highest_filled_state_percent": {"O 2p": 94, "Cu 3d": 2, "the rest": 3}, "shares_of_the_lowest_empty_state_percent": {"O 2p": 57, "Cu 3d": 36, "the rest": 8}}, "ground_state": {"method": "r²SCAN", "program": "our DFT code", "energy_above_hull_meV_per_atom": 0, "magnetic_order": "none"}, "notes_on_the_results": {"notes": ["The highest energy at which Rb 4p holds most of the states is −9.99 eV, and the next band begins 5.05 eV above that."]}, "run_times": {"this_property": ["Our DFT code, r²SCAN single point with density of states (14 atoms, 80 k-points, 720-point k-mesh for the density of states): 51 s on 16 vCPUs (Intel Xeon)."]}}